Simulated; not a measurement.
{"formula": "LaWC2", "space_group": "Pnma", "property": "plasma frequency and Fermi velocity", "method": {"name": "r²SCAN", "program": "The DFT code and BoltzTraP2 26.3.1", "known_error": "In our tests on 28 metals, its plasma frequencies missed the measured ones by 13% in the median and were mostly too high, most of all in the magnets Fe and FeSn, at 1.7 and 2.6 times the measured."}, "notes": ["BoltzTraP2 interpolated the bands from 165 irreducible k-points. The sums over the Fermi surface are at 300 K, without spin–orbit coupling. The plasma frequency is Drude's, unscreened. All electrons are taken to have one mean free path λ, which isn't calculated. Correlations that make electrons heavier are left out."], "structure": {"cell": {"a": 5.896, "b": 3.805, "c": 10.687}, "sites": [["La", "4c", 0.0812, 0.25, 0.1442], ["W", "4c", 0.4291, 0.25, 0.8996], ["C", "4c", 0.1394, 0.25, 0.7412], ["C", "4c", 0.1783, 0.25, 0.4535]], "relaxed_in": "r²SCAN", "starting_structure": "a guess, made by putting other elements into another crystal's structure, and relaxing or resizing it with learned potentials"}, "values": {"plasma_frequency_eV": 2.79, "rms_fermi_velocity_1e5_m_per_s": 4.04, "resistivity_times_mean_free_path_1e-16_ohm_m2": 27.8, "lowest_plasma_frequency_eV": 2.41, "highest_plasma_frequency_eV": 3.02, "resistivity_times_mean_free_path_along_best_axis_1e-16_ohm_m2": 22.8, "resistivity_times_mean_free_path_along_worst_axis_1e-16_ohm_m2": 34.9}, "ground_state": {"method": "r²SCAN", "program": "dft", "energy_above_hull_meV_per_atom": 65, "magnetic_order": "none"}, "notes_on_the_results": {"notes": ["The plasma frequency is 3.02 eV along b, 2.89 along c and 2.41 along a, with a root mean square of 2.79. On their own k-mesh, these sums have 0.27 states per eV and atom at the Fermi level.", "The resistivity times λ is 22.8 × 10⁻¹⁶ Ω m² along b, 28.1 along c and 34.9 along a, with a harmonic mean of 27.8."]}, "run_times": {"this_property": ["r²SCAN single point with band energies, 3 runs (16 atoms, 192 k-points): from 12 s (bands at 70 k-points) to 21 s (bands at 320 k-points) on 16 vCPUs (AMD EPYC), summing to 51 s.", "BoltzTraP2, band interpolation and Boltzmann transport, 2 runs (16 atoms, 6 bands): 3 s (70 irreducible k-points) and 3 s (165 irreducible k-points) on 4 vCPUs (AMD EPYC).", "Together these used 14 vCPU-minutes."]}}